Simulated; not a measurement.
{"material": "I-42d CuGaSe₂(110) on F-43m YPtSb(110)", "family": "junctions of semiconductors and insulators", "design": {"substrate": "YPtSb", "film": "CuGaSe2", "fit": 1}, "method": "One abrupt interface between two stoichiometric slabs in vacuum, at 0 K, with the film strained to the substrate. Indices are on the axes of each space group's standard setting. Each crystal was relaxed beforehand in r²SCAN+rVV10 in VASP. The learned potential PET-MAD ranked its faces and endings, and with D3 chose the arrangement, and but for magnetic metals and some other magnets set the film's thinning and inner displacements and each slab's far face, which DFT holds as they are. r²SCAN+rVV10 in our DFT code (PAW, 480 eV, dipole correction) relaxed up to 6 Å on each side of the interface, and the same atoms of each slab alone, for up to three pairs of endings. The values are those of the pair with the highest work of separation less the cost of its two cuts, which is the potential's less what the bare slabs gain in DFT. Band edges are those of the unstrained bulk crystals in HSE06, plus any spin–orbit shift from r²SCAN in VASP, lined up by the atoms' potentials in each slab's middle, and followed to the interface along any field there.", "check_against_measurements": {"summary": "The valence offsets were compared with published measurements on 103 pairs, whatever face was measured, and the conduction offsets on 40, many of them derived from measured gaps. They were 0.91 and 0.93 eV off (root mean square). Half of the valence offsets were within 0.38 eV, but 19 missed by over 1 eV, and the worst by 3.9 eV. Sorted afterwards, those with a face that is said to be made neutral by a partly filled plane, or with a warning of a field, did no better than predicting no change, and those with a gap of over 6 eV were about 1.2 eV off. The work and the dipole are unchecked. About a fifth of the library was added after this comparison: most of its magnets, ordered alloys and semimetals, every crystal of over 24 atoms, and those with Pr, Nd or a noble gas.", "properties": {"valence offset": {"bar": "missed, with a mean error in a change of 0.92 eV, against a bar of 0.35 and 1.76 for predicting no change", "least_change_taken_as_resolved": "0.95 eV"}, "conduction offset": {"bar": "missed, with a mean error in a change of 0.70 eV, against a bar of 0.35 and 1.42 for predicting no change", "least_change_taken_as_resolved": "0.95 eV"}}}, "known_limit": "Our DFT code often warns that a k-mesh, which is shifted off Γ, lacks the crystal's symmetry. For 107 bulk crystals with that warning, the HSE06 gaps were within 0.1 eV of VASP's. Its effect on the slabs is untested.", "warnings": ["Nothing tests how far the two crystals would react in time, or whether this interface could be grown. Other faces, endings or oxygen contents can give very different values."], "caution": "Some of these results are doubtful; see the notes after them.", "substrate": {"formula": "YPtSb", "space_group": "F-43m", "lattice_lengths_A": [6.566, 6.566, 6.566], "face": "(110)", "cells_in_the_ending": 1, "outer_planes_before_relaxing": "YPtSb, YPtSb at 2.3 Å", "on_the_relaxed_bare_face": "each element's outermost atom lies at a depth of 0.0 Å for Sb, 0.1 Å for Y and 0.3 Å for Pt", "hse06_gap_eV": 0.64, "r2scan_rvv10_gap_without_spin_orbit_coupling_eV": 0.53, "spin_orbit_coupling_included": true, "bare_ionisation_energy_eV": 3.62, "bare_electron_affinity_eV": 2.98}, "film": {"formula": "CuGaSe2", "space_group": "I-42d", "lattice_lengths_A": [5.594, 5.594, 11.04], "face": "(110)", "cells_in_the_ending": 1, "outer_planes_before_relaxing": "CuGaSe₂, CuGaSe₂ at 2.0 Å", "on_the_relaxed_bare_face": "each element's outermost atom lies at a depth of 0.0 Å for Se, 0.8 Å for Cu and 0.9 Å for Ga", "note": "The lattice lengths are the unstrained crystal's, and the bare levels the strained film's.", "hse06_gap_eV": 1.36, "r2scan_rvv10_gap_without_spin_orbit_coupling_eV": 0.59, "spin_orbit_coupling_included": true, "bare_ionisation_energy_eV": 5.61, "bare_electron_affinity_eV": 4.25}, "fit": "2 cells of CuGaSe₂(110) on 3 of YPtSb(110), with [1-10] along [1-1-2], in 91.4 Å² and 186 atoms; the film is strained by +3.0% and +1.6% in the plane and −1.7% along its normal", "values": {"valence_offset_eV": -0.9, "conduction_offset_eV": -0.17, "work_of_separation_J_per_m2": 1.16, "shortest_distance_across_A": 2.39, "interface_dipole_eV": 1.09, "alignment": "staggered (type II), with the lower conduction edge in CuGaSe₂ and the higher valence edge in YPtSb"}, "standard_errors": {}, "definitions": {"valence_offset_eV": "The film's valence edge less the substrate's.", "conduction_offset_eV": "The film's conduction edge less the substrate's.", "work_of_separation_J_per_m2": "The energy to part the interface into two relaxed slabs, with the film still strained.", "shortest_distance_across_A": "The shortest distance between an atom of the substrate and one of the film.", "interface_dipole_eV": "How far joining raises the film's levels against the substrate's, from where a common vacuum level puts them."}, "search": ["the learned potential PET-MAD, with D3's dispersion, relaxed 32 placings, and has a work of separation of 1.27 J/m² for this one", "YPtSb ends, before relaxing and in one cell of its face, in YPtSb, YPtSb at 2.3 Å", "CuGaSe₂ ends, before relaxing and in one cell of its face, in CuGaSe₂, CuGaSe₂ at 2.0 Å"], "other_endings": [], "bonding": "shortest distance across 2.39 Å (Ga–Pt, the film's atom first); contacts within 1.17 times their covalent radii and 0.7 Å of both atoms' shortest: Ga–Pt 2.2 per nm² at 2.39–2.41 Å, Cu–Sb 2.2 per nm² at 2.58–2.77 Å, Se–Pt 1.1 per nm² at 2.65 Å, Se–Sb 1.1 per nm² at 2.71 Å, Se–Y 4.4 per nm² at 2.80–2.94 Å, Cu–Y 2.2 per nm² at 3.05–3.06 Å", "structure": {"cell_A": [[4.643, 6.566, 0.0], [-9.285, 6.566, 0.0], [0.0, 0.0, 60.48]], "symbols": "Y Pt Sb Y Pt Sb Y Pt Sb Y Pt Sb Y Pt Sb Y Pt Sb Y Pt Sb Y Pt Sb Y Pt Sb Y Pt Sb Y Pt Sb Y Pt Sb Y Pt Sb Y Pt Sb Y Pt Sb Y Pt Sb Y Pt Sb Y Pt Sb Y Pt Sb Y Pt Sb Y Pt Sb Y Pt Sb Y Pt Sb Y Pt Sb Y Pt Sb Y Pt Sb Y Pt Sb Y Pt Sb Y Pt Sb Y Pt Sb Se Cu Ga Se Se Cu Ga Se Se Cu Ga Se Se Cu Ga Se Se Cu Ga Se Se Cu Ga Se Se Cu Ga Se Se Cu Ga Se Se Cu Ga Se Se Cu Ga Se Se Cu Ga Se Se Cu Ga Se Se Cu Ga Se Se Cu Ga Se Se Cu Ga Se Se Cu Ga Se Se Cu Ga Se Se Cu Ga Se Se Cu Ga Se Se Cu Ga Se Se Cu Ga Se Se Cu Ga Se Se Cu Ga Se Se Cu Ga Se", "substrate_atoms": 90, "positions_from_the_learned_potential_A": [[-2.32, 9.84, 7.88], [-4.64, 11.52, 8.07], [-2.32, 6.56, 7.78], [-4.64, 6.59, 10.2], [-2.32, 8.24, 10.18], [-4.64, 9.83, 10.21], [-2.32, 9.85, 12.52], [-4.64, 11.49, 12.52], [-2.32, 6.57, 12.52], [-4.64, 13.13, 14.84], [-2.32, 8.21, 14.84], [-4.64, 9.85, 14.84], [-2.32, 9.85, 17.16], [-4.64, 11.49, 17.16], [-2.32, 6.57, 17.16], [-4.64, 6.57, 19.48], [-2.32, 8.21, 19.48], [-4.64, 9.85, 19.48], [-2.32, 9.85, 21.81], [-4.64, 11.49, 21.81], [-6.96, 6.57, 21.81], [-4.64, 6.57, 24.13], [-2.32, 8.21, 24.13], [-4.64, 9.85, 24.13], [-2.32, 9.85, 26.49], [-4.64, 11.55, 26.5], [-2.28, 6.56, 26.42], [-4.56, 6.62, 28.81], [-2.03, 8.04, 28.62], [-4.83, 9.86, 28.73], [-6.96, 9.84, 7.88], [0.0, 4.96, 8.07], [-6.96, 6.56, 7.78], [0.0, 0.02, 10.2], [-6.97, 8.24, 10.18], [-0.0, 3.27, 10.21], [2.32, 3.28, 12.52], [0.0, 4.92, 12.52], [-6.96, 6.57, 12.52], [-0.0, 6.57, 14.84], [-6.96, 8.21, 14.84], [0.0, 3.28, 14.84], [-6.96, 9.85, 17.16], [-0.0, 4.92, 17.16], [-6.96, 6.57, 17.16], [0.0, 0.0, 19.48], [-6.96, 8.21, 19.48], [0.0, 3.28, 19.48], [-6.96, 9.85, 21.81], [-0.0, 4.92, 21.81], [2.32, 6.57, 21.81], [0.0, 0.0, 24.13], [-6.96, 8.21, 24.13], [-0.0, 3.28, 24.13], [2.34, 3.34, 26.36], [0.04, 4.99, 26.61], [-6.98, 6.57, 26.46], [-4.6, 12.94, 29.05], [-7.04, 8.17, 28.64], [-0.02, 3.04, 28.52], [-2.32, 3.27, 7.88], [-4.64, 4.96, 8.07], [2.32, 6.56, 7.78], [0.0, 6.59, 10.2], [-2.32, 1.68, 10.18], [-0.0, 9.83, 10.21], [-2.32, 3.28, 12.52], [-4.64, 4.92, 12.52], [2.32, 6.57, 12.52], [-4.64, 6.57, 14.84], [2.32, 8.21, 14.84], [-0.0, 9.85, 14.84], [-2.32, 3.28, 17.16], [-4.64, 4.92, 17.16], [2.32, 6.57, 17.16], [-0.0, 6.57, 19.48], [-2.32, 1.64, 19.48], [-0.0, 9.85, 19.48], [-2.32, 3.28, 21.81], [-4.64, 4.92, 21.81], [-2.32, 6.57, 21.81], [-0.0, 6.57, 24.13], [2.32, 8.21, 24.13], [-4.64, 3.28, 24.13], [-2.34, 3.37, 26.35], [-4.68, 4.96, 26.48], [2.35, 6.59, 26.44], [0.21, 6.45, 29.11], [-2.24, 1.65, 28.54], [-4.48, 3.28, 28.77], [-5.63, 10.6, 52.39], [-1.25, 5.16, 51.83], [0.93, 8.29, 51.82], [-0.97, 7.31, 52.7], [-2.07, 10.51, 50.47], [-1.9, 8.02, 50.61], [2.51, 4.88, 50.45], [-4.31, 7.32, 50.46], [-0.91, 7.27, 48.54], [1.37, 8.13, 48.56], [-0.94, 4.8, 48.53], [-5.58, 10.57, 48.49], [-4.42, 7.27, 46.6], [2.52, 4.84, 46.58], [-2.11, 8.11, 46.58], [-2.09, 10.57, 46.56], [-5.57, 10.57, 44.66], [-0.96, 4.84, 44.64], [1.37, 8.11, 44.64], [-0.94, 7.27, 44.62], [-2.1, 10.55, 42.72], [-2.13, 8.12, 42.69], [2.54, 4.83, 42.69], [-4.41, 7.29, 42.67], [-0.92, 7.29, 40.77], [1.36, 8.12, 40.75], [-0.95, 4.83, 40.75], [-5.58, 10.55, 40.73], [-4.42, 7.27, 38.83], [2.52, 4.84, 38.8], [-2.11, 8.11, 38.81], [-2.09, 10.57, 38.78], [-5.57, 10.57, 36.88], [-0.96, 4.84, 36.86], [1.37, 8.11, 36.86], [-0.94, 7.27, 36.84], [-2.05, 10.52, 35.01], [-2.05, 8.1, 34.87], [2.5, 4.84, 34.93], [-4.33, 7.25, 34.99], [-0.9, 7.38, 32.87], [1.46, 7.94, 32.8], [-1.0, 4.93, 32.87], [-5.56, 10.54, 33.01], [-4.39, 7.0, 31.59], [-4.58, 4.61, 31.08], [-2.3, 8.3, 30.99], [-2.32, 10.79, 31.16], [-3.31, 4.03, 52.39], [-3.57, 11.72, 51.83], [-6.03, 8.29, 51.82], [-7.94, 7.31, 52.7], [0.25, 3.94, 50.47], [0.42, 1.45, 50.61], [-4.45, 4.88, 50.45], [2.65, 7.32, 50.46], [-7.87, 7.27, 48.54], [-5.6, 8.13, 48.56], [-3.27, 11.37, 48.53], [-3.26, 4.0, 48.49], [2.55, 7.27, 46.6], [-4.45, 4.84, 46.58], [0.21, 1.54, 46.58], [0.24, 4.0, 46.56], [-3.24, 4.0, 44.66], [-3.29, 11.41, 44.64], [-5.59, 8.11, 44.64], [-7.9, 7.27, 44.62], [0.22, 3.99, 42.72], [0.2, 1.55, 42.69], [-4.43, 4.83, 42.69], [2.56, 7.29, 42.67], [-7.89, 7.29, 40.77], [-5.61, 8.12, 40.75], [-3.27, 11.39, 40.75], [-3.26, 3.99, 40.73], [2.55, 7.27, 38.83], [-4.45, 4.84, 38.8], [0.21, 1.54, 38.81], [0.24, 4.0, 38.78], [-3.24, 4.0, 36.88], [-3.29, 11.41, 36.86], [-5.59, 8.11, 36.86], [-7.9, 7.27, 36.84], [0.18, 4.07, 34.87], [0.12, 1.68, 35.05], [-4.39, 4.77, 34.88], [2.55, 7.29, 34.87], [-8.06, 7.34, 33.05], [-5.77, 8.14, 33.29], [-3.27, 11.5, 33.18], [-3.2, 3.83, 32.91], [2.59, 7.0, 30.83], [2.85, 4.49, 30.76], [-6.77, 7.88, 30.98], [0.36, 4.17, 30.95]], "relaxed_positions_A": [[-2.32, 9.84, 7.88], [-4.64, 11.52, 8.07], [-2.32, 6.56, 7.78], [-4.64, 6.59, 10.2], [-2.32, 8.24, 10.18], [-4.64, 9.83, 10.21], [-2.32, 9.85, 12.52], [-4.64, 11.49, 12.52], [-2.32, 6.57, 12.52], [-4.64, 13.13, 14.84], [-2.32, 8.21, 14.84], [-4.64, 9.85, 14.84], [-2.32, 9.85, 17.16], [-4.64, 11.49, 17.16], [-2.32, 6.57, 17.16], [-4.64, 6.57, 19.48], [-2.32, 8.21, 19.48], [-4.64, 9.85, 19.48], [-2.32, 9.85, 21.81], [-4.64, 11.49, 21.81], [-6.96, 6.57, 21.81], [-4.64, 6.57, 24.13], [-2.32, 8.21, 24.13], [-4.64, 9.85, 24.13], [-2.32, 9.85, 26.52], [-4.63, 11.52, 26.49], [-2.26, 6.57, 26.43], [-4.54, 6.68, 28.8], [-1.93, 8.02, 28.62], [-4.91, 9.9, 28.81], [-6.96, 9.84, 7.88], [0.0, 4.96, 8.07], [-6.96, 6.56, 7.78], [0.0, 0.02, 10.2], [-6.97, 8.24, 10.18], [-0.0, 3.27, 10.21], [2.32, 3.28, 12.52], [0.0, 4.92, 12.52], [-6.96, 6.57, 12.52], [0.0, 6.57, 14.84], [-6.96, 8.21, 14.84], [0.0, 3.28, 14.84], [-6.96, 9.85, 17.16], [0.0, 4.92, 17.16], [-6.96, 6.57, 17.16], [0.0, 0.0, 19.48], [-6.96, 8.21, 19.48], [0.0, 3.28, 19.48], [-6.96, 9.85, 21.81], [0.0, 4.92, 21.81], [2.32, 6.57, 21.81], [0.0, 0.0, 24.13], [-6.96, 8.21, 24.13], [0.0, 3.28, 24.13], [2.34, 3.32, 26.38], [0.05, 4.96, 26.56], [-6.99, 6.57, 26.45], [-4.65, 12.95, 29.02], [-7.06, 8.14, 28.62], [-0.02, 3.07, 28.55], [-2.32, 3.27, 7.88], [-4.64, 4.96, 8.07], [2.32, 6.56, 7.78], [0.0, 6.59, 10.2], [-2.32, 1.68, 10.18], [-0.0, 9.83, 10.21], [-2.32, 3.28, 12.52], [-4.64, 4.92, 12.52], [2.32, 6.57, 12.52], [-4.64, 6.57, 14.84], [2.32, 8.21, 14.84], [0.0, 9.85, 14.84], [-2.32, 3.28, 17.16], [-4.64, 4.92, 17.16], [2.32, 6.57, 17.16], [0.0, 6.57, 19.48], [-2.32, 1.64, 19.48], [0.0, 9.85, 19.48], [-2.32, 3.28, 21.81], [-4.64, 4.92, 21.81], [-2.32, 6.57, 21.81], [0.0, 6.57, 24.13], [2.32, 8.21, 24.13], [-4.64, 3.28, 24.13], [-2.34, 3.37, 26.35], [-4.68, 4.97, 26.48], [2.34, 6.59, 26.45], [0.27, 6.43, 29.15], [-2.25, 1.7, 28.52], [-4.44, 3.32, 28.78], [-5.66, 10.57, 52.42], [-1.28, 5.12, 51.85], [0.9, 8.26, 51.85], [-1.01, 7.28, 52.73], [-2.1, 10.47, 50.49], [-1.93, 7.98, 50.64], [2.48, 4.85, 50.48], [-4.35, 7.28, 50.49], [-0.94, 7.23, 48.57], [1.33, 8.1, 48.59], [-0.98, 4.77, 48.56], [-5.62, 10.53, 48.52], [-4.45, 7.24, 46.63], [2.48, 4.8, 46.6], [-2.14, 8.08, 46.61], [-2.12, 10.54, 46.59], [-5.6, 10.54, 44.69], [-1.0, 4.81, 44.66], [1.34, 8.08, 44.66], [-0.97, 7.24, 44.64], [-2.13, 10.52, 42.74], [-2.16, 8.09, 42.72], [2.5, 4.79, 42.72], [-4.44, 7.25, 42.7], [-0.96, 7.25, 40.8], [1.32, 8.09, 40.77], [-0.98, 4.79, 40.78], [-5.61, 10.52, 40.75], [-4.45, 7.24, 38.85], [2.48, 4.8, 38.83], [-2.14, 8.08, 38.83], [-2.12, 10.54, 38.81], [-5.6, 10.54, 36.91], [-1.0, 4.81, 36.89], [1.34, 8.08, 36.89], [-0.97, 7.24, 36.87], [-2.08, 10.48, 35.05], [-2.12, 8.07, 34.91], [2.47, 4.8, 34.94], [-4.39, 7.22, 35.0], [-0.92, 7.35, 32.95], [1.44, 7.93, 32.83], [-1.03, 4.91, 32.89], [-5.6, 10.49, 33.02], [-4.37, 6.98, 31.58], [-4.56, 4.59, 31.03], [-2.25, 8.24, 31.0], [-2.3, 10.73, 31.18], [-3.34, 4.0, 52.42], [-3.6, 11.69, 51.85], [-6.07, 8.26, 51.85], [-7.97, 7.28, 52.73], [0.22, 3.91, 50.49], [0.39, 1.42, 50.64], [-4.48, 4.85, 50.48], [2.62, 7.28, 50.49], [-7.91, 7.23, 48.57], [-5.63, 8.1, 48.59], [-3.3, 11.33, 48.56], [-3.3, 3.97, 48.52], [2.51, 7.24, 46.63], [-4.48, 4.8, 46.6], [0.18, 1.51, 46.61], [0.2, 3.97, 46.59], [-3.28, 3.97, 44.69], [-3.32, 11.37, 44.66], [-5.62, 8.08, 44.66], [-7.93, 7.24, 44.64], [0.19, 3.95, 42.74], [0.16, 1.52, 42.72], [-4.46, 4.79, 42.72], [2.52, 7.25, 42.7], [-7.92, 7.25, 40.8], [-5.64, 8.09, 40.77], [-3.3, 11.36, 40.78], [-3.29, 3.95, 40.75], [2.51, 7.24, 38.85], [-4.48, 4.8, 38.83], [0.18, 1.51, 38.83], [0.2, 3.97, 38.81], [-3.28, 3.97, 36.91], [-3.32, 11.37, 36.89], [-5.62, 8.08, 36.89], [-7.93, 7.24, 36.87], [0.14, 4.04, 34.89], [0.09, 1.66, 35.06], [-4.42, 4.74, 34.89], [2.53, 7.25, 34.9], [-8.09, 7.28, 33.08], [-5.81, 8.08, 33.24], [-3.3, 11.43, 33.19], [-3.23, 3.81, 32.92], [2.57, 7.03, 30.86], [2.9, 4.59, 30.78], [-6.83, 7.68, 30.96], [0.37, 4.17, 30.99]], "largest_force_eV_per_A": 0.029}, "notes_on_the_results": {"warnings": ["The slab of YPtSb carries a field, by which its levels are put 0.16 eV higher at the interface than in its middle. The values are less sure for that.", "The joined cell has next to no gap in r²SCAN, so the offsets depend on how the states there are filled.", "The joined cell has rearranged, moving an atom of Ga in CuGaSe₂ by 2.3 Å, and another search could end elsewhere."]}, "run_times": ["structure search with the learned potential PET-MAD and D3 (186 atoms): 241 s on 16 vCPUs (AMD EPYC).", "r²SCAN+rVV10 potentials and edges of a bulk crystal in our DFT code, 2 runs (3 to 8 atoms): 6 to 7 s each on 16 vCPUs (AMD EPYC).", "HSE06 band edges of a bulk crystal in our DFT code, 2 runs (3 to 8 atoms): 9 to 14 s each on 16 vCPUs (AMD EPYC).", "r²SCAN+rVV10 relaxation of a slab in our DFT code, 3 runs (90 to 186 atoms): 136 to 1,422 s each on 16 vCPUs (Intel Xeon).", "r²SCAN+rVV10 single point of a slab in our DFT code, 3 runs (90 to 186 atoms): 86 to 999 s each on 16 vCPUs (Intel Xeon)."]}